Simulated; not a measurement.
{"formula": "LaCm3(PO4)4", "space_group": "Cm", "property": "effective masses", "method": {"name": "r²SCAN without spin–orbit coupling or phonons, as the bare bands' conductivity masses, averaged over each edge's carriers at 300 K", "program": "The DFT code and BoltzTraP2 26.3.1"}, "notes": ["A carrier's mass is the harmonic mean over directions.", "The distance to the next band is the least at one k-point, among the states within 0.1 eV of the edge.", "A density-of-states mass is that of one band with both spins which would hold as many carriers.", "The moments are held in their order, which a real crystal may have lost at 300 K. Another order, even of nearly the same energy, can halve or double a heavy mass.", "Values are capped at 50 mₑ. A heavier mass is only rough, and the interpolation's noise can make it far too light.", "The calculated cell is nearly 2 copies of a smaller one. That folds the bands, so the next band can be the same one, brought from another wavevector.", "In reality an actinide's 5f bands are much changed by spin–orbit coupling and by correlation, which are left out, so the figures for any edge that is made of them are only a rough guide.", "The remaining notes are on the crystal's structure and ground state.", "Nearly all the compounds of Cm from which the hull is built are copies of like elements' compounds, so a missing competing phase is likelier than usual.", "The gap in r²SCAN is typically 20 to 30% too narrow, by our tests.", "With spin–orbit coupling a gap in r²SCAN is usually too narrow, so it needn't be nearer the real one than the gap without.", "r²SCAN can choose the wrong magnetic order, or give one to a crystal that really has none."], "caution": "Some of these results are doubtful; see the notes after them.", "values": {"electron_mass_mₑ": "over 50", "electron_masses_by_direction_mₑ": {"along b": "over 50", "at 2° from the normal to the bc plane": "over 50", "at 2° from c": "over 50"}, "electron_density_of_states_mass_mₑ": 25, "effective_density_of_conduction_states_at_300_K_per_cm3": 3.1e+21, "distance_to_the_next_conduction_band_of_its_spin_eV": 0.0, "distance_to_the_conduction_bottom_of_the_other_spin_eV": 0.19, "hole_mass_mₑ": 28, "hole_masses_by_direction_mₑ": {"at 9° from [101]": 20, "along b": 27, "at 9° from [10−1]": 46}, "hole_density_of_states_mass_mₑ": 21, "effective_density_of_valence_states_at_300_K_per_cm3": 2.5e+21, "distance_to_the_next_valence_band_of_its_spin_eV": 0.0, "distance_to_the_valence_top_of_the_other_spin_eV": 0.01}, "structure": {"cell": {"a": 9.462, "b": 7.115, "c": 9.461, "beta": 97.54}, "sites": [["La", "2a", -0.0003, 0, 0.0006], ["Cm", "2a", 0.1243, 0, 0.6247], ["Cm", "2a", 0.4995, 0, 0.501], ["Cm", "2a", 0.6249, 0, 0.1268], ["P", "2a", 0.252, 0, 0.2526], ["P", "2a", 0.376, 0, 0.8733], ["P", "2a", 0.7472, 0, 0.7489], ["P", "2a", 0.8731, 0, 0.3782], ["O", "2a", 0.2144, 0, 0.8817], ["O", "2a", 0.2421, 0, 0.4143], ["O", "2a", 0.3846, 0, 0.7116], ["O", "2a", 0.414, 0, 0.2431], ["O", "2a", 0.7113, 0, 0.3867], ["O", "2a", 0.7368, 0, 0.9106], ["O", "2a", 0.8816, 0, 0.2164], ["O", "2a", 0.9085, 0, 0.7381], ["O", "4b", 0.1709, 0.3286, 0.6729], ["O", "4b", 0.1769, 0.1722, 0.1771], ["O", "4b", 0.4503, 0.3291, 0.4538], ["O", "4b", 0.4521, 0.1696, 0.951]], "relaxed_in": "r²SCAN", "starting_structure": "a guess, made by putting other elements into another crystal's structure, with its cell estimated from like compounds, by learned potentials and a fit to DFT's volumes"}, "ground_state": {"method": "r²SCAN", "program": "dft", "energy_above_hull_meV_per_atom": 20, "magnetic_order": "ferrimagnetic", "kind_of_order_is_decided_in_this_method": false}, "notes_on_the_results": {"notes": ["Electrons: 81 mₑ along b, 150 at 2° from the normal to the bc plane and 410 at 2° from c, with a harmonic mean of 140. Their density-of-states mass, that of one band with both spins which would hold as many carriers as all their valleys do, is 24.7 mₑ. At the edge's own wavevector, the next band of its spin lies 0.03 eV higher. Among the states within 0.1 eV of the edge, that vertical distance falls to zero. The other spin's edge lies about 0.19 eV higher.", "The remaining notes are on the crystal's structure and ground state.", "The magnetic order is undecided, since the lowest states are too close to rank with confidence."], "on_the_method": {"known_error": "We have no test on magnets or on bands as narrow as its electrons' and holes', whose masses depend strongly on the functional, and whose real carriers often hop as small polarons."}}, "run_times": {"this_property": ["r²SCAN single point with band energies, 5 runs (24 atoms, 128 k-points, spin-polarised): from 2.4 min (bands at 2 k-points) to 6.2 min (bands at 320 k-points) on 16 vCPUs (Intel Xeon), summing to 21 min.", "BoltzTraP2, band interpolation and Boltzmann transport (24 atoms, 41 bands, 299 irreducible k-points): 13 s on 4 vCPUs (AMD EPYC).", "Together these used 5.6 vCPU-hours."]}}